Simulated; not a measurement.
{"formula": "Pd6Al2P", "space_group": "P-62m", "property": "Bader charges", "method": {"name": "r²SCAN, with Bader's analysis of the density", "program": "our DFT code", "known_error": "In our tests on over 100 crystals, our DFT code's and VASP's mean charges of an element differed by 0.01 e in the median, and by about 0.3 e at most, in perchlorates, where our DFT code's match a calculation with all the electrons."}, "notes": ["Sites are numbered by element in the order of the structure's list, and are given only where an element's atoms differ by 0.05 e or more.", "A Bader charge is not an oxidation state: in a salt it's usually smaller, and in an alloy it also counts how the atoms share the space.", "Our own script averages the atoms' charges, and gives any maximum of the density on a bond between two like atoms of a non-metal or metalloid to those atoms.", "Electrons between the atoms, as in an electride, count as an atom's unless the density has a maximum there."], "values": {"mean_charges_e": {"Pd": -0.62, "Al": 1.84, "P": 0.0}, "charges_of_unlike_sites_e": {"Pd1": -0.54, "Pd2": -0.69}, "mean_basin_volumes_Å3": {"Pd": 17.4, "Al": 6.5, "P": 12.0}}, "structure": {"cell": {"a": 6.72, "c": 3.313}, "sites": [["Pd", "3f", 0.2556, 0, 0], ["Pd", "3g", 0.601, 0, 0.5], ["Al", "2c", "1/3", "2/3", 0], ["P", "1b", 0, 0, 0.5]], "relaxed_in": "r²SCAN", "starting_structure": "a guess, made by putting other elements into another crystal's structure, and relaxing or resizing it with learned potentials"}, "ground_state": {"method": "r²SCAN", "program": "our DFT code", "energy_above_hull_meV_per_atom": 6, "magnetic_order": "none"}, "run_times": {"this_property": ["Our DFT code, r²SCAN single point with Bader charges (9 atoms, 960 k-points): 49 s on 4 vCPUs (AMD EPYC)."]}}